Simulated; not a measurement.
{"formula": "Sr5Rh2Sb", "space_group": "I4/mcm", "property": "magnetic ground state among collinear orders", "method": {"name": "r²SCAN", "program": "dft", "known_error": "On metals with no moment on V to Ni or in an f shell in our tests, it told rightly whether a magnet has a net moment or is an antiferromagnet in 4 of 7, gave moments to 7 of 18 that have no magnetic order, and made weak magnets' moments several times too large. Its competing phases and elements may have used any of our builds. Put on one zero, their energies agreed within 0.13 meV per atom in nine of ten, but about one magnetic run in fifty ended in another state."}, "notes": ["The moments are spins alone, and a site's is that within a sphere whose radius is about 0.4 of its atom's shortest bond.", "The values with spin–orbit coupling rest on a further run, with no atom moved and the spins started along c. All the others leave it out.", "The polarisation is averaged over about 0.1 eV."], "caution": "Some of these results are doubtful; see the notes after them.", "structure": {"cell": {"a": 8.182, "c": 15.162}, "sites": [["Sr", "4c", 0, 0, 0], ["Sr", "16l", 0.1713, 0.6713, 0.1333], ["Rh", "8h", 0.3852, 0.8852, 0], ["Sb", "4a", 0, 0, 0.25]], "relaxed_in": "r²SCAN", "starting_structure": "a guess, made by putting other elements into another crystal's structure, and relaxing or resizing it with learned potentials"}, "values": {"magnetic_order": "ferromagnetic", "kind_of_order_is_decided_in_this_method": true, "net_moment_μB_per_formula_unit": 0.59, "magnetisation_T": 0.027, "site_moments_μB": {"Sb": 0.04}, "spin_polarisation_at_fermi_level_percent": 22, "with_spin_orbit": {"net_spin_moment_μB_per_formula_unit": 0.63}, "without_it_on_the_same_k_points": {"net_spin_moment_μB_per_formula_unit": 0.63}, "list_of_orders": [{"order": "parallel spins", "energy_meV_per_magnetic_atom": 0}, {"order": "no moments", "energy_meV_per_magnetic_atom": 4.1}]}, "ground_state": {"method": "r²SCAN", "program": "dft", "energy_above_hull_meV_per_atom": 0}, "notes_on_the_results": {"notes": ["By their coarse meshes of k-points, the list's energies can be several meV off.", "DFT often gives a metal weak moments that the real one lacks, so this one's may not be real.", "This is the lowest state found from five collinear starts. The list's distances and energies, per magnetic atom, are from rougher runs with fewer k-points, on the structure relaxed from parallel spins. With the full k-points, and relaxed only where that promised a gain, the best other state lies 4.3 meV per magnetic atom higher. Most of the moment lies outside the spheres of the atoms that count as magnetic, so these energies aren't couplings between those atoms' spins. The atoms that count as magnetic here are 4/5 of the Sr and all of the Sb."]}}